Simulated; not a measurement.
{"series": "Adsorption of compounds of Zr on fluorinated β-Ga₂O₃(010), with 2.9 terminal F and 8.7 bridging F per nm²", "what_changes": "the ligands", "about": "These values are gathered from the members' own records, and the series may have further members that aren't given here. A pair of members is compared in the methods that have both. The methods disagree on it if two put it in opposite orders, each by more than any stated margin, and it's otherwise too close to tell if one is within that margin. Signs are counted likewise. A percentage is null where the mean size is within the margin. Agreement between methods doesn't show that they're right.", "quantities": [{"quantity": "adsorption energy, in eV", "methods_and_checks": ["Plane-wave PAW DFT, with one adsorbate in a periodic slab's cell. A learned potential proposed the poses, r²SCAN+rVV10 relaxed the best, and the other functionals took its lowest structure, which they relaxed again on metals and left as it was elsewhere, so another form may be lower in them. Each value is for the lowest structure found in which the adsorbate stays whole, counted from the clean slab and the free adsorbate, and is negative for binding. A member that reacted in every start, or in effect in its lowest structure, is missing. Reactions weren't searched for and no barrier was calculated, so a member with no remark on a lower product may be only metastable too. Members can also differ in their cell, as each one's coverage shows, and unlike surfaces in their slab's thickness and in how fully they're ended."], "members": [{"member": "ZrCl4", "note": "0.7 per nm²; Zr bonded to the surface's F at 2.18 Å, with 1 Ga–F bond of the slab opened; counted from a metastable form of the clean slab; its class is unchecked against measurements", "r²SCAN+rVV10": -2.34, "rev-vdW-DF2": -1.68, "RPBE-D3": -0.91, "HSE06-D3": -2.19, "ωB97M-V": -2.32}, {"member": "Zr(NMe2)4", "note": "0.7 per nm²; Zr bonded to the surface's F at 2.16 Å, with 1 Ga–F bond of the slab opened; counted from a metastable form of the clean slab; its class is unchecked against measurements", "r²SCAN+rVV10": -4.13, "rev-vdW-DF2": -3.47, "RPBE-D3": -3.19, "HSE06-D3": -3.9, "ωB97M-V": -4.16}, {"member": "ZrCp(NMe2)3", "note": "0.7 per nm²; Zr bonded to the surface's F at 2.17 Å, with 1 Ga–F bond of the slab opened; counted from a metastable form of the clean slab; its class is unchecked against measurements", "r²SCAN+rVV10": -3.48, "rev-vdW-DF2": -2.86, "RPBE-D3": -2.61, "HSE06-D3": -3.34, "ωB97M-V": -3.58}, {"member": "Zr(NEtMe)4", "note": "0.5 per nm²; Zr bonded to the surface's F at 2.14 Å, with 1 Ga–F bond of the slab opened; counted from a metastable form of the clean slab; its class is unchecked against measurements", "r²SCAN+rVV10": -3.67, "rev-vdW-DF2": -3.02, "RPBE-D3": -2.71, "HSE06-D3": -3.43, "ωB97M-V": -3.72}], "agreement": {"margin": 0.05, "all methods": {"on_each_member's_sign": {"agree": 4, "disagree": 0}, "on_each_pair's_order": {"agree": 6, "disagree": 0}}, "rev-vdW-DF2 against r²SCAN+rVV10": {"on_each_member's_sign": {"agree": 4, "disagree": 0}, "on_each_pair's_order": {"agree": 6, "disagree": 0}, "mean_difference": 0.647, "mean_absolute_difference_as_percent_of_the_mean_size": 19.0, "mean_absolute_difference_in_changes_between_members_as_percent_of_their_mean_size": 2.3}, "RPBE-D3 against r²SCAN+rVV10": {"on_each_member's_sign": {"agree": 4, "disagree": 0}, "on_each_pair's_order": {"agree": 6, "disagree": 0}, "mean_difference": 1.05, "mean_absolute_difference_as_percent_of_the_mean_size": 30.8, "mean_absolute_difference_in_changes_between_members_as_percent_of_their_mean_size": 30.6}, "HSE06-D3 against r²SCAN+rVV10": {"on_each_member's_sign": {"agree": 4, "disagree": 0}, "on_each_pair's_order": {"agree": 6, "disagree": 0}, "mean_difference": 0.19, "mean_absolute_difference_as_percent_of_the_mean_size": 5.6, "mean_absolute_difference_in_changes_between_members_as_percent_of_their_mean_size": 6.8}, "ωB97M-V against r²SCAN+rVV10": {"on_each_member's_sign": {"agree": 4, "disagree": 0}, "on_each_pair's_order": {"agree": 6, "disagree": 0}, "mean_difference": -0.04, "mean_absolute_difference_as_percent_of_the_mean_size": 1.5, "mean_absolute_difference_in_changes_between_members_as_percent_of_their_mean_size": 6.8}}}]}